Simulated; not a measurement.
{"formula": "Sc8IrIn3", "space_group": "P6_3mc", "property": "Bader charges", "method": {"name": "r²SCAN, with Bader's analysis of the density", "program": "our DFT code", "known_error": "In our tests on over 100 crystals, our DFT code's and VASP's mean charges of an element differed by 0.01 e in the median, and by about 0.3 e at most, in perchlorates, where our DFT code's match a calculation with all the electrons."}, "notes": ["Sites are numbered by element in the order of the structure's list, and are given only where an element's atoms differ by 0.05 e or more.", "A Bader charge is not an oxidation state: in a salt it's usually smaller, and in an alloy it also counts how the atoms share the space.", "Our own script averages the atoms' charges, and gives any maximum of the density on a bond between two like atoms of a non-metal or metalloid to those atoms.", "Electrons between the atoms, as in an electride, count as an atom's unless the density has a maximum there.", "The values leave out spin–orbit coupling."], "values": {"mean_charges_e": {"Sc": 1.36, "Ir": -3.67, "In": -2.4}, "charges_of_unlike_sites_e": {"Sc1": 1.35, "Sc2": 1.4, "Sc3": 1.35, "Sc4": 1.36}, "mean_basin_volumes_Å3": {"Sc": 13.6, "Ir": 40.2, "In": 40.2}}, "structure": {"cell": {"a": 9.773, "c": 6.515}, "sites": [["Sc", "2a", 0, 0, 0], ["Sc", "2b", "1/3", "2/3", 0.1138], ["Sc", "6c", 0.1769, 0.8231, 0.7744], ["Sc", "6c", 0.4713, 0.5287, 0.4923], ["Ir", "2b", "1/3", "2/3", 0.712], ["In", "6c", 0.1634, 0.8366, 0.2448]], "relaxed_in": "r²SCAN", "starting_structure": "a guess, made by putting other elements into another crystal's structure, and relaxing or resizing it with learned potentials"}, "ground_state": {"method": "r²SCAN", "program": "our DFT code", "energy_above_hull_meV_per_atom": 0, "magnetic_order": "none"}, "run_times": {"this_property": ["Our DFT code, r²SCAN single point with Bader charges (24 atoms, 200 k-points): 33 s on 16 vCPUs (AMD EPYC)."]}}